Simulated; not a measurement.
{"step": "Al(CH2CHCH2)Cl2* → Al(CH2CHCH2)Cl* + Cl*", "face": "NiAl(100)", "method": "r²SCAN+rVV10 single points in two plane-wave PAW programs, our DFT code and VASP 6.6.1 (at 600 eV, mostly on its GW or hard potentials, with real-space projectors and from a rough start in RPBE), on a saddle and the minima on its two sides, as rev-vdW-DF2 made them from a learned potential's path. They share the slab of 84 atoms, the k-mesh and the smearing. Both values are without spin, so that they can be compared. rev-vdW-DF2 found no moment at the saddle, though r²SCAN may have a lower, magnetic state. The minima needn't be the lowest states of the reactants and products, and a star marks what is adsorbed. This tests the programs, and says nothing of the functional's own error.", "bonded": {"before": "Al to 1 Al; C to 1 Al (×2); Cl to 1 Al (×2)", "top": "Al to 1 Al; C to 1 Al (×2); Cl to 1 Al (×2)", "after": "Al to 2 Al; C to 1 Al (×2); Cl to 1 Al (×2)"}, "top_above_the_minimum_before_it_eV": {"our DFT code": 0.035, "VASP": 0.027, "difference": "0.008 eV, of values near zero"}, "top_above_the_minimum_after_it_eV": {"our DFT code": 0.061, "VASP": 0.07, "difference": "0.009 eV, of values near zero"}, "run_times": ["r²SCAN+rVV10 single point on a slab in our DFT code, with a search for lower electronic states, 3 runs (95 atoms): 127 to 261 s each on 16 vCPUs (AMD EPYC, Intel Xeon)."]}